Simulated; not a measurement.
{"subject": "Diffusion of the O vacancy, at charge 0, along the Σ5 (210)[001] symmetric tilt boundary of MgO (rock salt)", "series": ["Vacancies, alone or with a guest, diffusing along the Σ5 (210)[001] symmetric tilt boundary of MgO (rock salt), in which the moving element or its charge changes", "Diffusion of the O vacancy, at charge 0, along grain boundaries of MgO (rock salt), in which the boundary changes"], "method": "Plane-wave PAW r²SCAN, at a cutoff of 540 eV, with no spin–orbit coupling, zero-point energy, tunnelling or entropy. The periodic cell has 330 sites and one defect, 9.4 Å from its images. Its size is fixed, as are the atoms at its second boundary, 16.1 Å away on one side and 16.9 Å on the other side. The perfect crystal's cell has 128 sites, and meshes that are about as dense. A learned potential proposed the defect's forms and the hops between them, some of several atoms at once, within about 4.5 Å of the boundary. An optimiser of ours then relaxed on r²SCAN's forces the forms that might be lowest, and the forms and saddles of the lowest routes, aiming at 0.03 eV/Å, on 2 k-points and with a Gaussian smearing of 0.01 eV. Those runs had no spin. Each relaxed hop was traced from end to end, in steps that move no atom by more than about 0.7 Å, so a short one may have no points but its ends and its top. No frequencies were calculated. Each energy is a single point on 2 k-points, with a search for lower electronic states, extrapolated from a smearing of 0.01 eV. In the hybrids that search is the program's lighter one. The other methods are such single points on r²SCAN's deciding structures, on 2 k-points, scaled to their own volume of MgO: HSE06 (510 eV, lengths × 0.9995), DD-PBE0 (510 eV, lengths × 0.9958) and PBEsol (510 eV, lengths × 1.0027). Lengths, charges and moments are r²SCAN's. DD-PBE0 is a dielectric-dependent hybrid, whose share of exact exchange, 0.333, is one over r²SCAN's electronic permittivity of the host. Levels are means over the k-points, counted from the perfect crystal's valence edge. One with little share near the defect is the host's. A route is a chain of hops that carries the defect on without end, at least partly along the named direction, and its migration barrier is its highest point over that defect's lowest form. Of the host's atoms only O was sent from site to site, so forms and routes with antisites weren't sought, though any that turned up count. They could raise or lower the barrier. The clean boundary has the crystal's composition, and a strongly bound defect may mean that a real one doesn't. Each migration barrier counts from the lowest state in its own cell, so where the boundary binds the mover it can have a higher one than the crystal and still carry more.", "known_errors": "In random cases with a gap, a second search, twice as hard and on another potential, changed the easiest direction's value by 0.14 eV on average (10% of the mean value), and by over 0.1 eV in 2 of 12, and the other direction's by 0.05 eV on average (3% of the mean value), and by over 0.1 eV in 1 of 10. In tests, mostly of metals' grain boundaries, a new search in a cell of about twice the area changed the easiest direction's value by 0.15 eV on average (8% of the mean value), and by over 0.1 eV in 7 of 12, and the other direction's by 0.13 eV on average (6% of the mean value), and by over 0.1 eV in 3 of 11. One ordered boundary or interface at 0 K isn't a real one, which is more disordered and has many routes.", "lab_check": "This sort missed its lab check, of migration barriers in oxides. The mean error of r²SCAN was 2.69 eV for 6 measured activation energies, none in HfO₂ (75% of their size, with all of ours too low). Differences between movers in one oxide were off by 2.33 eV, or 166% of their measured size. A measured one can include the cost of forming the defect, which a migration barrier doesn't.", "clean_boundary": {"method": "r²SCAN", "crystal": "rock salt", "sigma": 5, "disorientation_deg": 36.87, "energy_J_m2": 1.555, "excess_volume_A": 0.99, "work_of_separation_J_m2": 2.12, "roomiest_hole_radius_A": 2.44, "roomiest_hole_radius_in_the_bulk_A": 1.82, "repeat_in_coincidence_cells": 1, "found_by": "A search of 384 trials on interatomic potentials, ranked by the learned PET-MAD, varied the grains' slide, the boundary's number of atoms and its repeat, at the crystal's composition. r²SCAN relaxed the lowest candidates, and this is the lowest of those that ended soundly, or the simplest that ties with it."}, "gap_of_the_perfect_crystal_eV": {"r²SCAN": 5.69, "HSE06": 6.56, "DD-PBE0": 8.27, "PBEsol": 4.62}, "doubts": ["Some of these results are doubtful; see the notes after them."], "in_the_perfect_crystal": [{"defect": "the O vacancy", "searched": {"PET-MAD": {"starts": 5, "forms": 1, "paths": 3}, "r²SCAN": {"forms": 1, "paths": 1}}, "forms": [{"form": "A", "emptiest_O_site_before_it_was_emptied": {"neighbours_A": {"Mg": [2.1, 2.1, 2.1, 2.1, 2.1, 2.1]}, "next_atom_beyond_those_A": 2.97, "Voronoi_volume_A3": 9.3}, "nearest_atom_to_that_site_now_A": 2.12, "levels": {"r²SCAN": {"highest_filled": {"eV": 2.83, "share_near_the_defect": 0.94}, "lowest_empty": {"eV": 6.42, "share_near_the_defect": 0.19}}, "HSE06": {"highest_filled": {"eV": 3.23, "share_near_the_defect": 0.94}, "lowest_empty": {"eV": 7.31, "share_near_the_defect": 0.18}}}, "over_the_lowest_form_eV": {"r²SCAN": 0.0}}], "main_hops": [{"hop": 1, "between_forms": ["A", "A"], "atoms_that_move_A": [["O", 2.99]], "O_at_the_top": {"neighbours_A": {"Mg": [1.8, 1.8]}, "next_atom_beyond_those_A": 2.45, "Voronoi_volume_A3": 10.7, "Bader_charge_e": -1.86, "moment_muB": -0.0}, "levels": {"r²SCAN": {"highest_filled": {"eV": 3.78, "share_near_the_defect": 0.94}, "lowest_empty": {"eV": 5.75, "share_near_the_defect": 0.84}}, "HSE06": {"highest_filled": {"eV": 4.3, "share_near_the_defect": 0.94}, "lowest_empty": {"eV": 6.52, "share_near_the_defect": 0.86}}}, "top_over_its_two_ends_eV": {"r²SCAN": [4.68, 4.68]}, "top_over_the_lowest_form_eV": {"r²SCAN": 4.68}}], "lowest_route_in_any_direction": {"hops_in_a_repeat": 1, "repeat_A": 2.97, "highest_hop": 1, "migration_barrier_eV": {"r²SCAN": 4.68, "HSE06": 4.75, "DD-PBE0": 4.95, "PBEsol": 4.25}}}], "at_the_boundary": [{"defect": "the O vacancy", "searched": {"PET-MAD": {"starts": 40, "forms": 8, "paths": 106}, "r²SCAN": {"forms": 8, "paths": 8, "further_tops_looked_at": 1}}, "forms": [{"form": "A", "emptiest_O_site_before_it_was_emptied": {"height_A": 0.93, "neighbours_A": {"Mg": [1.97, 1.99, 2.08, 2.1, 2.1]}, "next_atom_beyond_those_A": 2.89, "Voronoi_volume_A3": 11.4}, "nearest_atom_to_that_site_now_A": 1.95, "levels": {"r²SCAN": {"highest_filled": {"eV": 2.6, "share_near_the_defect": 0.88}, "lowest_empty": {"eV": 4.54, "share_near_the_defect": 0.21}}, "HSE06": {"highest_filled": {"eV": 3.03, "share_near_the_defect": 0.89}, "lowest_empty": {"eV": 5.49, "share_near_the_defect": 0.22}}}, "over_the_lowest_form_eV": {"r²SCAN": 0.0}}, {"form": "B", "emptiest_O_site_before_it_was_emptied": {"height_A": 1.04, "neighbours_A": {"Mg": [1.97, 1.99, 2.07, 2.1, 2.1]}, "next_atom_beyond_those_A": 2.89, "Voronoi_volume_A3": 11.4}, "nearest_atom_to_that_site_now_A": 1.95, "levels": {"r²SCAN": {"highest_filled": {"eV": 2.61, "share_near_the_defect": 0.88}, "lowest_empty": {"eV": 4.53, "share_near_the_defect": 0.21}}, "HSE06": {"highest_filled": {"eV": 3.04, "share_near_the_defect": 0.89}, "lowest_empty": {"eV": 5.49, "share_near_the_defect": 0.22}}}, "over_the_lowest_form_eV": {"r²SCAN": 0.0}}, {"form": "C", "emptiest_O_site_before_it_was_emptied": {"height_A": 1.92, "neighbours_A": {"Mg": [1.97, 2.01, 2.07, 2.1, 2.1]}, "next_atom_beyond_those_A": 2.9, "Voronoi_volume_A3": 12.0}, "nearest_atom_to_that_site_now_A": 1.91, "levels": {"r²SCAN": {"highest_filled": {"eV": 2.7, "share_near_the_defect": 0.87}, "lowest_empty": {"eV": 4.67, "share_near_the_defect": 0.0}}}, "over_the_lowest_form_eV": {"r²SCAN": 0.04}}, {"form": "D", "emptiest_O_site_before_it_was_emptied": {"height_A": 2.71, "neighbours_A": {"Mg": [2.04, 2.1, 2.1, 2.11, 2.16, 2.18]}, "next_atom_beyond_those_A": 2.92, "Voronoi_volume_A3": 9.5}, "nearest_atom_to_that_site_now_A": 2.04, "levels": {"r²SCAN": {"highest_filled": {"eV": 2.54, "share_near_the_defect": 0.92}, "lowest_empty": {"eV": 4.67, "share_near_the_defect": 0.04}}}, "over_the_lowest_form_eV": {"r²SCAN": 0.34}}, {"form": "E", "emptiest_O_site_before_it_was_emptied": {"height_A": 3.76, "neighbours_A": {"Mg": [2.03, 2.07, 2.1, 2.1, 2.1, 2.16]}, "next_atom_beyond_those_A": 2.93, "Voronoi_volume_A3": 9.2}, "nearest_atom_to_that_site_now_A": 2.01, "levels": {"r²SCAN": {"highest_filled": {"eV": 2.78, "share_near_the_defect": 0.93}, "lowest_empty": {"eV": 4.68, "share_near_the_defect": 0.0}}}, "over_the_lowest_form_eV": {"r²SCAN": 0.57}}], "main_hops": [{"hop": 1, "between_forms": ["A", "B"], "atoms_that_move_A": [["O", 2.9]], "O_at_the_top": {"height_A": 0.06, "neighbours_A": {"Mg": [1.93, 1.93, 2.07, 2.09]}, "next_atom_beyond_those_A": 2.55, "Voronoi_volume_A3": 12.9, "moment_muB": -0.0}, "levels": {"r²SCAN": {"highest_filled": {"eV": 3.13, "share_near_the_defect": 0.84}, "lowest_empty": {"eV": 4.52, "share_near_the_defect": 0.37}}, "HSE06": {"highest_filled": {"eV": 3.69, "share_near_the_defect": 0.84}, "lowest_empty": {"eV": 5.38, "share_near_the_defect": 0.7}}}, "top": "A saddle that converged only to 0.19 eV/Å.", "top_over_its_two_ends_eV": {"r²SCAN": [2.87, 2.87]}, "top_over_the_lowest_form_eV": {"r²SCAN": 2.87}}, {"hop": 2, "between_forms": ["A", "B"], "atoms_that_move_A": [["O", 2.9]], "O_at_the_top": {"height_A": 0.06, "neighbours_A": {"Mg": [1.92, 1.93, 2.1, 2.11]}, "next_atom_beyond_those_A": 2.56, "Voronoi_volume_A3": 13.1, "moment_muB": -0.0}, "levels": {"r²SCAN": {"highest_filled": {"eV": 3.18, "share_near_the_defect": 0.83}, "lowest_empty": {"eV": 4.53, "share_near_the_defect": 0.37}}, "HSE06": {"highest_filled": {"eV": 3.74, "share_near_the_defect": 0.83}, "lowest_empty": {"eV": 5.39, "share_near_the_defect": 0.69}}}, "top": "A saddle that converged only to 0.22 eV/Å.", "top_over_its_two_ends_eV": {"r²SCAN": [2.88, 2.88]}, "top_over_the_lowest_form_eV": {"r²SCAN": 2.88}}, {"hop": 3, "between_forms": ["A", "C"], "atoms_that_move_A": [["O", 3.18]], "O_at_the_top": {"height_A": 0.84, "neighbours_A": {"Mg": [1.99, 2.23, 2.29, 2.36]}, "next_atom_beyond_those_A": 2.67, "Voronoi_volume_A3": 15.3, "Bader_charge_e": -1.81, "moment_muB": -0.0}, "levels": {"r²SCAN": {"highest_filled": {"eV": 3.35, "share_near_the_defect": 0.9}, "lowest_empty": {"eV": 4.46, "share_near_the_defect": 0.36}}}, "top_over_its_two_ends_eV": {"r²SCAN": [2.93, 2.89]}, "top_over_the_lowest_form_eV": {"r²SCAN": 2.93}}, {"hop": 4, "between_forms": ["A", "C"], "atoms_that_move_A": [["O", 2.91]], "O_at_the_top": {"height_A": 0.67, "neighbours_A": {"Mg": [1.82, 1.89, 2.14]}, "next_atom_beyond_those_A": 2.64, "Voronoi_volume_A3": 15.4, "moment_muB": 0.02}, "levels": {"r²SCAN": {"highest_filled": {"eV": 3.42, "share_near_the_defect": 0.85}, "lowest_empty": {"eV": 4.39, "share_near_the_defect": 0.61}}, "HSE06": {"highest_filled": {"eV": 4.01, "share_near_the_defect": 0.86}, "lowest_empty": {"eV": 5.28, "share_near_the_defect": 0.67}}}, "top_over_its_two_ends_eV": {"r²SCAN": [3.14, 3.1]}, "top_over_the_lowest_form_eV": {"r²SCAN": 3.14}}], "lowest_route_along_[001]": {"hops_in_a_repeat": 2, "repeat_A": {"[001]": 4.2, "[1-20]": 0.0}, "highest_hop": 2, "migration_barrier_eV": {"r²SCAN": 2.88, "HSE06": 2.95, "DD-PBE0": 3.06, "PBEsol": 2.61}}, "lowest_route_along_[1-20]": {"hops_in_a_repeat": 2, "repeat_A": {"[001]": 2.1, "[1-20]": 4.7}, "highest_hop": 4, "migration_barrier_eV": {"r²SCAN": 3.14, "HSE06": 3.24, "DD-PBE0": 3.38, "PBEsol": 2.87}}}], "result": {"in the perfect crystal": {"migration_barrier_eV": {"r²SCAN": 4.68, "HSE06": 4.75, "DD-PBE0": 4.95, "PBEsol": 4.25}}, "along [001]": {"migration_barrier_eV": {"r²SCAN": 2.88, "HSE06": 2.95, "DD-PBE0": 3.06, "PBEsol": 2.61}}, "along [1-20]": {"migration_barrier_eV": {"r²SCAN": 3.14, "HSE06": 3.24, "DD-PBE0": 3.38, "PBEsol": 2.87}}, "segregation_energy_eV_negative_if_bound": {"r²SCAN": -0.63, "HSE06": -0.56, "DD-PBE0": -0.58, "PBEsol": -0.58}, "easiest_top_over_the_lowest_state_in_the_perfect_crystal_eV": {"r²SCAN": 2.24, "HSE06": 2.39, "DD-PBE0": 2.49, "PBEsol": 2.03}, "easiest_direction_less_the_perfect_crystal_eV": {"r²SCAN": -1.8, "HSE06": -1.8, "DD-PBE0": -1.88, "PBEsol": -1.64}, "agreement": "The methods agree on the sign. In r²SCAN, HSE06, DD-PBE0 and PBEsol the migration barrier is lower along the boundary. They span 0.24 eV, or 13% of the largest.", "with_the_segregation_energy_counted": {"about": "That difference plus the segregation energy is the change in the activation energy of the flux that this defect carries, while it's dilute and in equilibrium with the perfect crystal. A strongly bound one soon fills its sites, and then gains less. Another defect may carry more.", "easiest_direction_less_the_perfect_crystal_eV": {"r²SCAN": -2.43, "HSE06": -2.36, "DD-PBE0": -2.46, "PBEsol": -2.22}, "agreement": "The methods agree on the sign. In r²SCAN, HSE06, DD-PBE0 and PBEsol that flux has a lower activation energy along the boundary. They span 0.24 eV, or 10% of the largest."}, "log10_rates": {"about": "The common logarithm of (kT/h) exp(−E/kT), per second, with that migration barrier as E. The prefactor is assumed, and entropies and correlation are left out, so it may be off by a few powers of ten. It's for a defect that is already there.", "at_400_C": {"easiest direction": {"r²SCAN": -8.4, "HSE06": -8.9, "DD-PBE0": -9.8, "PBEsol": -6.4, "spread": 3.4}, "perfect crystal": {"r²SCAN": -21.9, "HSE06": -22.4, "DD-PBE0": -23.9, "PBEsol": -18.7, "spread": 5.2}}, "at_1000_C": {"easiest direction": {"r²SCAN": 2.0, "HSE06": 1.7, "DD-PBE0": 1.3, "PBEsol": 3.1, "spread": 1.8}, "perfect crystal": {"r²SCAN": -5.1, "HSE06": -5.4, "DD-PBE0": -6.2, "PBEsol": -3.4, "spread": 2.8}}}}, "structures": {"of": "the O vacancy, at the boundary, relaxed in r²SCAN", "cell_A": [[10.5094, -4.7, 0.0], [0.0, 9.3999, 0.0], [-2.1019, 1.8704, 33.0102]], "boundary_at_z_A": 16.51, "symbols": "Mg Mg Mg Mg Mg Mg Mg Mg Mg Mg Mg Mg Mg Mg Mg O O O O O O O O O O O O O O O Mg Mg Mg Mg Mg Mg Mg Mg Mg Mg Mg Mg Mg Mg Mg Mg Mg Mg Mg Mg Mg Mg Mg Mg Mg Mg Mg Mg Mg Mg Mg Mg Mg Mg Mg Mg Mg Mg Mg Mg Mg Mg Mg Mg Mg Mg Mg Mg Mg Mg Mg Mg Mg Mg Mg Mg Mg Mg Mg Mg Mg Mg Mg Mg Mg Mg Mg Mg Mg Mg Mg Mg Mg Mg Mg Mg Mg Mg Mg Mg Mg Mg Mg Mg Mg Mg Mg Mg Mg Mg Mg Mg Mg Mg Mg Mg Mg Mg Mg Mg Mg Mg Mg Mg Mg Mg Mg Mg Mg Mg Mg Mg Mg Mg Mg Mg Mg Mg Mg Mg Mg Mg Mg Mg Mg Mg Mg Mg Mg Mg Mg Mg Mg Mg Mg Mg Mg Mg Mg Mg Mg Mg Mg Mg Mg Mg Mg Mg Mg Mg O O O O O O O O O O O O O O O O O O O O O O O O O O O O O O O O O O O O O O O O O O O O O O O O O O O O O O O O O O O O O O O O O O O O O O O O O O O O O O O O O O O O O O O O O O O O O O O O O O O O O O O O O O O O O O O O O O O O O O O O O O O O O O O O O O O O O O O O O O O O O O O O O O O O O", "lowest_form_A": [[2.1, 2.16, 1.4], [0.0, 2.36, 31.42], [-2.1, 4.03, 32.44], [6.31, 2.16, 1.4], [4.2, 2.36, 31.42], [2.1, 4.03, 32.44], [4.2, 6.86, 1.4], [2.1, 7.06, 31.42], [0.0, 8.73, 32.44], [10.51, 2.16, 1.4], [8.41, 2.36, 31.42], [6.31, 4.03, 32.44], [8.41, 6.86, 1.4], [6.31, 7.06, 31.42], [4.2, 8.73, 32.44], [0.0, 2.19, 1.4], [-2.1, 2.33, 31.45], [0.0, 4.07, 32.44], [4.2, 2.19, 1.4], [2.1, 2.33, 31.45], [4.2, 4.07, 32.44], [2.1, 6.89, 1.4], [0.0, 7.02, 31.45], [2.1, 8.77, 32.44], [8.41, 2.19, 1.4], [6.31, 2.33, 31.45], [8.41, 4.07, 32.44], [6.31, 6.89, 1.4], [4.2, 7.02, 31.45], [6.31, 8.77, 32.44], [0.0, 0.48, 2.43], [0.0, 3.29, 3.16], [2.1, 1.4, 4.22], [2.1, 4.23, 5.15], [0.0, 2.36, 6.08], [2.1, 0.47, 7.02], [2.1, 3.29, 7.96], [0.0, 1.41, 8.9], [0.0, 4.24, 9.84], [2.1, 2.35, 10.79], [-2.1, 5.18, 11.72], [0.0, 3.3, 12.64], [2.1, 1.42, 13.7], [-2.1, 4.23, 14.44], [0.0, 2.57, 15.49], [2.18, 2.54, 17.43], [0.0, 4.21, 18.43], [0.0, 1.37, 19.26], [-2.1, 3.29, 20.26], [0.0, 5.16, 21.18], [0.0, 2.33, 22.12], [-2.1, 4.22, 23.06], [2.1, 1.4, 24.01], [0.0, 3.28, 24.94], [-2.1, 5.16, 25.88], [2.1, 2.34, 26.82], [0.0, 4.23, 27.77], [-2.1, 6.1, 28.7], [-2.1, 3.28, 29.62], [0.0, 5.17, 30.68], [4.2, 0.48, 2.43], [4.2, 3.29, 3.16], [6.31, 1.4, 4.22], [6.31, 4.23, 5.15], [4.2, 2.36, 6.08], [6.31, 0.47, 7.02], [6.31, 3.29, 7.96], [4.2, 1.41, 8.9], [4.2, 4.24, 9.84], [6.31, 2.35, 10.79], [2.1, 5.18, 11.72], [4.2, 3.3, 12.64], [6.31, 1.41, 13.7], [2.1, 4.23, 14.44], [4.22, 2.55, 15.45], [6.32, 2.54, 17.43], [4.22, 4.21, 18.47], [4.21, 1.4, 19.21], [2.1, 3.29, 20.26], [4.2, 5.16, 21.19], [4.2, 2.33, 22.12], [2.1, 4.22, 23.06], [6.31, 1.4, 24.0], [4.2, 3.28, 24.94], [2.1, 5.16, 25.88], [6.31, 2.34, 26.82], [4.2, 4.23, 27.77], [2.1, 6.1, 28.7], [2.1, 3.28, 29.62], [4.2, 5.17, 30.68], [2.1, 5.18, 2.43], [2.1, 7.99, 3.16], [4.2, 6.1, 4.22], [4.2, 8.93, 5.15], [2.1, 7.06, 6.08], [4.2, 5.17, 7.02], [4.2, 7.99, 7.96], [2.1, 6.11, 8.9], [2.1, 8.94, 9.84], [4.2, 7.05, 10.79], [0.0, 9.88, 11.72], [2.1, 8.01, 12.64], [4.2, 6.11, 13.7], [0.0, 8.94, 14.45], [2.1, 7.25, 15.46], [4.19, 7.24, 17.43], [2.1, 8.91, 18.46], [2.1, 6.1, 19.2], [0.0, 7.98, 20.27], [2.11, 9.86, 21.2], [2.1, 7.03, 22.12], [0.0, 8.92, 23.07], [4.2, 6.1, 24.0], [2.1, 7.98, 24.94], [0.0, 9.86, 25.88], [4.2, 7.04, 26.82], [2.1, 8.93, 27.77], [0.0, 10.8, 28.7], [0.0, 7.98, 29.62], [2.1, 9.87, 30.68], [8.41, 0.48, 2.43], [8.41, 3.29, 3.16], [10.51, 1.4, 4.22], [10.51, 4.23, 5.15], [8.41, 2.36, 6.08], [10.51, 0.47, 7.02], [10.51, 3.29, 7.96], [8.41, 1.41, 8.9], [8.41, 4.24, 9.84], [10.51, 2.35, 10.79], [6.31, 5.18, 11.71], [8.41, 3.3, 12.64], [10.51, 1.42, 13.7], [6.31, 4.23, 14.43], [8.41, 2.55, 15.46], [10.51, 2.53, 17.43], [8.41, 4.21, 18.46], [8.41, 1.4, 19.2], [6.31, 3.29, 20.26], [8.4, 5.16, 21.2], [8.41, 2.33, 22.12], [6.3, 4.22, 23.06], [10.51, 1.4, 24.0], [8.41, 3.28, 24.94], [6.31, 5.16, 25.88], [10.51, 2.34, 26.82], [8.41, 4.23, 27.77], [6.31, 6.1, 28.7], [6.31, 3.28, 29.62], [8.41, 5.17, 30.68], [6.31, 5.18, 2.43], [6.31, 7.99, 3.16], [8.41, 6.1, 4.22], [8.41, 8.93, 5.15], [6.31, 7.06, 6.08], [8.41, 5.17, 7.02], [8.41, 7.99, 7.96], [6.31, 6.11, 8.9], [6.31, 8.94, 9.84], [8.41, 7.05, 10.79], [4.2, 9.88, 11.71], [6.31, 8.01, 12.64], [8.41, 6.12, 13.7], [4.2, 8.93, 14.43], [6.29, 7.25, 15.45], [8.33, 7.24, 17.43], [6.29, 8.91, 18.47], [6.3, 6.1, 19.21], [4.2, 7.98, 20.26], [6.31, 9.86, 21.19], [6.3, 7.03, 22.12], [4.2, 8.92, 23.06], [8.41, 6.1, 24.0], [6.31, 7.98, 24.94], [4.2, 9.86, 25.88], [8.41, 7.04, 26.82], [6.31, 8.93, 27.77], [4.2, 10.8, 28.7], [4.2, 7.98, 29.62], [6.31, 9.87, 30.68], [2.1, 0.45, 2.39], [2.1, 3.29, 3.18], [0.0, 1.42, 4.23], [0.0, 4.22, 5.14], [2.1, 2.36, 6.08], [0.0, 0.47, 7.02], [0.0, 3.29, 7.96], [2.1, 1.42, 8.9], [-2.1, 4.24, 9.84], [0.0, 2.35, 10.79], [0.0, 5.19, 11.72], [2.1, 3.29, 12.63], [0.0, 1.42, 13.68], [0.0, 4.25, 14.46], [2.12, 2.52, 15.47], [-2.12, 4.23, 18.43], [2.1, 1.41, 19.21], [0.0, 3.26, 20.25], [-2.1, 5.17, 21.18], [2.1, 2.33, 22.11], [0.0, 4.22, 23.06], [0.0, 1.4, 24.0], [-2.1, 3.28, 24.94], [0.0, 5.16, 25.88], [0.0, 2.34, 26.82], [-2.1, 4.23, 27.77], [0.0, 6.09, 28.7], [0.0, 3.29, 29.61], [-2.1, 5.16, 30.66], [6.31, 0.45, 2.39], [6.31, 3.29, 3.18], [4.2, 1.42, 4.23], [4.2, 4.22, 5.14], [6.31, 2.36, 6.08], [4.2, 0.47, 7.02], [4.2, 3.29, 7.96], [6.31, 1.42, 8.9], [2.1, 4.24, 9.84], [4.2, 2.35, 10.79], [4.2, 5.19, 11.72], [6.31, 3.29, 12.63], [4.21, 1.42, 13.68], [4.21, 4.26, 14.48], [6.31, 2.52, 15.46], [4.23, 2.5, 17.44], [2.12, 4.23, 18.43], [6.31, 1.4, 19.22], [4.21, 3.27, 20.27], [2.1, 5.16, 21.18], [6.31, 2.34, 22.12], [4.2, 4.22, 23.06], [4.2, 1.4, 24.0], [2.1, 3.28, 24.94], [4.2, 5.16, 25.88], [4.2, 2.34, 26.82], [2.1, 4.23, 27.77], [4.2, 6.09, 28.7], [4.2, 3.29, 29.61], [2.1, 5.16, 30.66], [4.2, 5.15, 2.39], [4.2, 7.99, 3.18], [2.1, 6.12, 4.23], [2.1, 8.92, 5.14], [4.2, 7.06, 6.08], [2.1, 5.17, 7.02], [2.1, 7.99, 7.96], [4.2, 6.12, 8.9], [0.0, 8.94, 9.84], [2.1, 7.05, 10.79], [2.1, 9.89, 11.72], [4.2, 7.99, 12.63], [2.1, 6.12, 13.69], [2.1, 8.96, 14.47], [4.2, 7.22, 15.46], [2.1, 7.2, 17.44], [0.0, 8.93, 18.45], [4.2, 6.1, 19.22], [2.1, 7.98, 20.27], [0.0, 9.87, 21.19], [4.2, 7.04, 22.12], [2.1, 8.92, 23.06], [2.1, 6.1, 24.0], [0.0, 7.98, 24.94], [2.1, 9.86, 25.88], [2.1, 7.04, 26.82], [0.0, 8.93, 27.77], [2.1, 10.79, 28.7], [2.1, 7.99, 29.61], [0.0, 9.86, 30.66], [10.51, 0.45, 2.39], [10.51, 3.29, 3.18], [8.41, 1.42, 4.23], [8.41, 4.22, 5.14], [10.51, 2.36, 6.08], [8.41, 0.47, 7.02], [8.41, 3.29, 7.96], [10.51, 1.42, 8.9], [6.31, 4.24, 9.84], [8.41, 2.35, 10.79], [8.41, 5.19, 11.72], [10.51, 3.29, 12.64], [8.41, 1.42, 13.69], [8.4, 4.26, 14.47], [10.51, 2.52, 15.46], [8.41, 2.5, 17.44], [6.31, 4.24, 18.43], [10.51, 1.39, 19.22], [8.41, 3.27, 20.27], [6.3, 5.17, 21.18], [10.51, 2.33, 22.12], [8.41, 4.22, 23.07], [8.41, 1.4, 24.0], [6.31, 3.28, 24.94], [8.41, 5.16, 25.88], [8.41, 2.34, 26.82], [6.31, 4.23, 27.77], [8.41, 6.09, 28.7], [8.41, 3.29, 29.61], [6.31, 5.16, 30.66], [8.41, 5.15, 2.39], [8.41, 7.99, 3.18], [6.31, 6.12, 4.23], [6.31, 8.92, 5.14], [8.41, 7.06, 6.08], [6.31, 5.17, 7.02], [6.31, 7.99, 7.96], [8.41, 6.12, 8.9], [4.2, 8.94, 9.84], [6.3, 7.05, 10.79], [6.31, 9.88, 11.72], [8.4, 7.99, 12.63], [6.3, 6.12, 13.68], [6.3, 8.96, 14.48], [8.39, 7.22, 15.47], [6.28, 7.2, 17.44], [4.2, 8.94, 18.43], [8.41, 6.11, 19.21], [6.3, 7.97, 20.27], [4.2, 9.87, 21.18], [8.41, 7.04, 22.11], [6.31, 8.92, 23.06], [6.31, 6.1, 24.0], [4.2, 7.98, 24.94], [6.31, 9.86, 25.88], [6.31, 7.04, 26.82], [4.2, 8.93, 27.77], [6.31, 10.79, 28.7], [6.31, 7.99, 29.61], [4.2, 9.86, 30.66]], "top_of_the_easiest_route_A": [[2.1, 2.16, 1.4], [0.0, 2.36, 31.42], [-2.1, 4.03, 32.44], [6.31, 2.16, 1.4], [4.2, 2.36, 31.42], [2.1, 4.03, 32.44], [4.2, 6.86, 1.4], [2.1, 7.06, 31.42], [0.0, 8.73, 32.44], [10.51, 2.16, 1.4], [8.41, 2.36, 31.42], [6.31, 4.03, 32.44], [8.41, 6.86, 1.4], [6.31, 7.06, 31.42], [4.2, 8.73, 32.44], [0.0, 2.19, 1.4], [-2.1, 2.33, 31.45], [0.0, 4.07, 32.44], [4.2, 2.19, 1.4], [2.1, 2.33, 31.45], [4.2, 4.07, 32.44], [2.1, 6.89, 1.4], [0.0, 7.02, 31.45], [2.1, 8.77, 32.44], [8.41, 2.19, 1.4], [6.31, 2.33, 31.45], [8.41, 4.07, 32.44], [6.31, 6.89, 1.4], [4.2, 7.02, 31.45], [6.31, 8.77, 32.44], [-0.01, 0.48, 2.42], [-0.01, 3.29, 3.16], [2.09, 1.4, 4.22], [2.08, 4.22, 5.14], [-0.02, 2.36, 6.07], [2.08, 0.47, 7.01], [2.07, 3.29, 7.95], [-0.03, 1.41, 8.88], [-0.04, 4.24, 9.82], [2.06, 2.35, 10.77], [-2.14, 5.18, 11.69], [-0.06, 3.3, 12.58], [2.06, 1.35, 13.56], [-2.17, 4.25, 14.38], [-0.16, 2.59, 15.41], [2.27, 2.58, 17.52], [0.21, 4.27, 18.26], [0.04, 1.34, 19.33], [-2.03, 3.3, 20.22], [0.05, 5.15, 21.15], [0.04, 2.34, 22.13], [-2.06, 4.22, 23.06], [2.13, 1.4, 24.02], [0.03, 3.28, 24.95], [-2.08, 5.16, 25.88], [2.12, 2.34, 26.83], [0.02, 4.23, 27.77], [-2.09, 6.1, 28.7], [-2.09, 3.28, 29.62], [0.0, 5.17, 30.68], [4.2, 0.48, 2.42], [4.2, 3.29, 3.16], [6.29, 1.4, 4.22], [6.29, 4.22, 5.14], [4.18, 2.36, 6.07], [6.28, 0.47, 7.01], [6.27, 3.29, 7.96], [4.17, 1.41, 8.89], [4.16, 4.23, 9.85], [6.26, 2.36, 10.78], [2.05, 5.17, 11.74], [4.13, 3.31, 12.68], [6.29, 1.42, 13.66], [1.9, 4.31, 14.63], [4.36, 2.53, 15.48], [6.38, 2.55, 17.46], [4.28, 4.23, 18.52], [4.26, 1.4, 19.24], [2.16, 3.29, 20.32], [4.24, 5.17, 21.22], [4.26, 2.33, 22.14], [2.14, 4.23, 23.09], [6.34, 1.4, 24.01], [4.23, 3.28, 24.95], [2.13, 5.16, 25.89], [6.33, 2.34, 26.83], [4.22, 4.23, 27.77], [2.12, 6.1, 28.7], [2.11, 3.28, 29.62], [4.21, 5.17, 30.68], [2.1, 5.18, 2.42], [2.09, 7.99, 3.16], [4.19, 6.1, 4.22], [4.18, 8.92, 5.14], [2.08, 7.06, 6.07], [4.18, 5.17, 7.02], [4.17, 7.99, 7.95], [2.07, 6.11, 8.9], [2.07, 8.93, 9.82], [4.16, 7.04, 10.78], [-0.05, 9.87, 11.69], [2.06, 7.98, 12.62], [4.14, 6.09, 13.72], [-0.02, 8.97, 14.47], [2.07, 7.28, 15.47], [4.19, 7.24, 17.45], [2.12, 8.95, 18.44], [2.16, 6.12, 19.24], [0.04, 7.96, 20.28], [2.15, 9.86, 21.21], [2.14, 7.03, 22.14], [0.03, 8.92, 23.08], [4.24, 6.1, 24.02], [2.13, 7.98, 24.95], [0.02, 9.86, 25.89], [4.23, 7.04, 26.83], [2.12, 8.93, 27.77], [0.01, 10.8, 28.7], [0.01, 7.98, 29.62], [2.11, 9.87, 30.68], [8.4, 0.48, 2.42], [8.4, 3.29, 3.16], [10.5, 1.4, 4.22], [10.49, 4.22, 5.14], [8.38, 2.36, 6.07], [10.48, 0.47, 7.01], [10.48, 3.29, 7.95], [8.37, 1.42, 8.88], [8.37, 4.23, 9.83], [10.47, 2.35, 10.76], [6.25, 5.18, 11.71], [8.38, 3.31, 12.63], [10.44, 1.44, 13.66], [6.31, 4.24, 14.44], [8.42, 2.56, 15.46], [10.54, 2.55, 17.43], [8.46, 4.22, 18.47], [8.47, 1.37, 19.18], [6.36, 3.28, 20.28], [8.44, 5.16, 21.21], [8.45, 2.33, 22.12], [6.34, 4.22, 23.08], [10.54, 1.4, 24.0], [8.44, 3.28, 24.95], [6.33, 5.16, 25.89], [10.53, 2.34, 26.83], [8.42, 4.23, 27.77], [6.32, 6.1, 28.7], [6.32, 3.28, 29.62], [8.41, 5.17, 30.68], [6.3, 5.18, 2.42], [6.3, 7.99, 3.16], [8.39, 6.1, 4.22], [8.39, 8.93, 5.14], [6.28, 7.06, 6.07], [8.38, 5.17, 7.01], [8.38, 7.99, 7.95], [6.27, 6.11, 8.89], [6.27, 8.93, 9.82], [8.36, 7.05, 10.76], [4.18, 9.87, 11.68], [6.25, 8.0, 12.62], [8.36, 6.12, 13.66], [4.15, 8.93, 14.43], [6.24, 7.27, 15.44], [8.25, 7.2, 17.43], [6.31, 8.92, 18.47], [6.32, 6.1, 19.24], [4.24, 7.99, 20.27], [6.36, 9.86, 21.2], [6.35, 7.04, 22.12], [4.24, 8.92, 23.08], [8.44, 6.1, 24.01], [6.34, 7.98, 24.95], [4.23, 9.86, 25.89], [8.43, 7.04, 26.83], [6.32, 8.93, 27.77], [4.22, 10.8, 28.7], [4.21, 7.98, 29.62], [6.31, 9.87, 30.68], [2.1, 0.45, 2.38], [2.09, 3.29, 3.17], [-0.01, 1.42, 4.22], [-0.02, 4.22, 5.14], [2.08, 2.36, 6.07], [-0.03, 0.47, 7.01], [-0.03, 3.29, 7.95], [2.07, 1.41, 8.88], [-2.14, 4.23, 9.82], [-0.04, 2.35, 10.76], [-0.04, 5.19, 11.66], [2.05, 3.26, 12.7], [-0.03, 1.44, 13.65], [-0.17, 4.26, 14.28], [1.08, 3.64, 16.44], [-2.03, 4.2, 18.36], [2.13, 1.42, 19.26], [0.05, 3.25, 20.2], [-2.05, 5.16, 21.16], [2.14, 2.33, 22.14], [0.03, 4.21, 23.06], [0.03, 1.4, 24.02], [-2.07, 3.28, 24.95], [0.02, 5.16, 25.89], [0.02, 2.34, 26.83], [-2.08, 4.23, 27.77], [0.01, 6.09, 28.7], [0.01, 3.29, 29.62], [-2.1, 5.16, 30.67], [6.3, 0.45, 2.38], [6.3, 3.29, 3.17], [4.19, 1.42, 4.22], [4.18, 4.22, 5.14], [6.28, 2.36, 6.07], [4.18, 0.47, 7.01], [4.17, 3.29, 7.96], [6.27, 1.42, 8.89], [2.07, 4.23, 9.84], [4.16, 2.35, 10.79], [4.15, 5.17, 11.74], [6.25, 3.3, 12.64], [4.16, 1.44, 13.71], [4.13, 4.23, 14.54], [6.34, 2.52, 15.46], [4.27, 2.52, 17.44], [2.27, 4.25, 18.62], [6.36, 1.4, 19.22], [4.29, 3.26, 20.31], [2.14, 5.18, 21.24], [6.36, 2.33, 22.13], [4.24, 4.22, 23.09], [4.24, 1.4, 24.02], [2.13, 3.28, 24.96], [4.23, 5.16, 25.89], [4.22, 2.34, 26.83], [2.12, 4.23, 27.77], [4.22, 6.09, 28.71], [4.21, 3.29, 29.62], [2.11, 5.16, 30.67], [4.2, 5.15, 2.38], [4.2, 7.99, 3.17], [2.09, 6.12, 4.23], [2.08, 8.92, 5.14], [4.18, 7.05, 6.07], [2.08, 5.17, 7.02], [2.07, 7.99, 7.95], [4.17, 6.11, 8.89], [-0.04, 8.93, 9.82], [2.07, 7.05, 10.78], [2.07, 9.88, 11.69], [4.16, 7.99, 12.62], [2.05, 6.12, 13.69], [2.08, 8.95, 14.41], [4.17, 7.22, 15.46], [2.12, 7.21, 17.45], [0.03, 8.93, 18.49], [4.26, 6.13, 19.26], [2.14, 7.98, 20.28], [0.03, 9.87, 21.21], [4.25, 7.04, 22.14], [2.14, 8.92, 23.08], [2.13, 6.1, 24.02], [0.03, 7.98, 24.95], [2.13, 9.86, 25.89], [2.12, 7.04, 26.83], [0.02, 8.93, 27.77], [2.12, 10.79, 28.71], [2.11, 7.99, 29.62], [0.0, 9.86, 30.67], [10.5, 0.45, 2.38], [10.5, 3.29, 3.17], [8.39, 1.42, 4.22], [8.39, 4.22, 5.14], [10.49, 2.36, 6.06], [8.38, 0.47, 7.01], [8.38, 3.29, 7.95], [10.48, 1.42, 8.88], [6.26, 4.23, 9.83], [8.36, 2.36, 10.77], [8.36, 5.18, 11.7], [10.47, 3.3, 12.62], [8.35, 1.45, 13.64], [8.38, 4.27, 14.45], [10.5, 2.53, 15.45], [8.44, 2.5, 17.44], [6.36, 4.25, 18.45], [10.56, 1.39, 19.2], [8.45, 3.27, 20.28], [6.35, 5.17, 21.2], [10.54, 2.33, 22.12], [8.44, 4.22, 23.08], [8.44, 1.4, 24.01], [6.34, 3.28, 24.95], [8.43, 5.16, 25.89], [8.43, 2.34, 26.82], [6.32, 4.23, 27.77], [8.42, 6.09, 28.71], [8.42, 3.29, 29.61], [6.31, 5.16, 30.67], [8.4, 5.15, 2.38], [8.4, 7.99, 3.17], [6.29, 6.12, 4.22], [6.29, 8.92, 5.14], [8.38, 7.06, 6.07], [6.28, 5.17, 7.02], [6.27, 7.99, 7.95], [8.37, 6.11, 8.88], [4.17, 8.93, 9.82], [6.25, 7.04, 10.77], [6.26, 9.89, 11.7], [8.32, 7.98, 12.59], [6.25, 6.11, 13.68], [6.25, 8.97, 14.45], [8.34, 7.24, 15.46], [6.26, 7.2, 17.43], [4.23, 8.96, 18.44], [8.45, 6.12, 19.21], [6.36, 7.98, 20.27], [4.25, 9.87, 21.2], [8.45, 7.04, 22.11], [6.35, 8.92, 23.07], [6.34, 6.1, 24.01], [4.24, 7.98, 24.95], [6.33, 9.86, 25.89], [6.33, 7.04, 26.83], [4.22, 8.93, 27.77], [6.32, 10.79, 28.7], [6.32, 7.99, 29.62], [4.21, 9.86, 30.67]]}, "notes_on_the_results": {"doubts": ["For the O vacancy, at the boundary: the final single point at its highest point along [001] is magnetic, which lowers it by 0.11 eV in r²SCAN, and it wasn't relaxed in that state.", "For the O vacancy, at the boundary: the final single point at its highest point along [1-20] is magnetic, which lowers it by 0.23 eV in r²SCAN, and it wasn't relaxed in that state.", "For the O vacancy, in the perfect crystal: the final single point at its highest point in any direction is magnetic, which lowers it by 0.16 eV in r²SCAN, and it wasn't relaxed in that state."]}, "run_times": ["search for forms and paths on the learned potential PET-MAD (329 atoms): 4,084 s on 16 vCPUs (AMD EPYC).", "r²SCAN relaxations of forms, paths and saddles in the DFT code, 21 runs (329 atoms): 194 to 5,253 s each on 16 vCPUs (AMD EPYC, Intel Xeon).", "search for forms and paths on the learned potential PET-MAD, 11 runs (127 to 329 atoms): 2 to 3,282 s each on 8 vCPUs (AMD EPYC, Intel Xeon).", "r²SCAN single point, with a search for lower electronic states, in the DFT code, 10 runs (329 to 330 atoms): 16 to 55 s each on one H200.", "HSE06 stresses of the perfect crystal, for its lattice, in the DFT code (2 atoms): 10 s on 16 vCPUs (Intel Xeon).", "HSE06 single point, with a search for lower electronic states, in the DFT code, 9 runs (127 to 330 atoms): 18 to 127 s each on one H200.", "r²SCAN electronic permittivity of the perfect crystal (2 atoms): 8 s on 16 vCPUs (Intel Xeon).", "DD-PBE0 stresses of the perfect crystal, for its lattice, in the DFT code (2 atoms): 11 s on 16 vCPUs (AMD EPYC).", "DD-PBE0 single point, with a search for lower electronic states, in the DFT code, 9 runs (127 to 330 atoms): 20 to 153 s each on one H200.", "PBEsol stresses of the perfect crystal, for its lattice, in the DFT code (2 atoms): 7 s on 16 vCPUs (Intel Xeon).", "PBEsol single point, with a search for lower electronic states, in the DFT code, 6 runs (329 to 330 atoms): 13 to 28 s each on one H200.", "r²SCAN band edges of the perfect crystal (2 atoms): 8 s on 16 vCPUs (Intel Xeon).", "HSE06 band edges of the perfect crystal (2 atoms): 7 s on 16 vCPUs (Intel Xeon).", "DD-PBE0 band edges of the perfect crystal (2 atoms): 8 s on 16 vCPUs (AMD EPYC).", "PBEsol band edges of the perfect crystal (2 atoms): 5 s on 16 vCPUs (Intel Xeon).", "r²SCAN relaxations of forms, paths and saddles in the DFT code, 2 runs (127 atoms): 193 to 607 s each on 8 vCPUs (AMD EPYC, Intel Xeon).", "r²SCAN single point, with a search for lower electronic states, in the DFT code, 3 runs (127 to 128 atoms): 202 to 1,209 s each on 8 vCPUs (AMD EPYC, Intel Xeon).", "PBEsol single point, with a search for lower electronic states, in the DFT code, 3 runs (127 to 128 atoms): 144 to 320 s each on 8 vCPUs (AMD EPYC, Intel Xeon)."]}